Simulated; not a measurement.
{"formula": "Hf4C2Se", "space_group": "R-3m", "property": "orbital make-up of the electronic states", "method": {"name": "r²SCAN, with Löwdin's projections of the states", "program": "our DFT code", "known_error": "In our tests on 61 crystals, our DFT code and VASP agreed within 0.05 eV on a centre and 1 point on a share nine times in ten, but another choice of orbitals often changes a share by 10 to 60% of itself, and typically moves a centre by 0.1 eV, or by 0.3 for an early metal's d and 0.7 for a metal's p."}, "notes": ["Our DFT code projects the states on free atoms' orbitals, made orthogonal by Löwdin's method, and our own script averages over energy, so counts and shares are approximate.", "A shell's centre is the mean energy of the middle 80% of its filled states, over all its element's atoms, and its marks are the means around their 10% and 90% points. Its count includes its share of the bonds, so a formally empty shell has one too.", "Energies are from the Fermi level, and states are counted down to −17 eV. A shell may have gaps between its marks, so its centre is a mean and needn't be a level. Weight in a distant band can pull a mark far out, and the centre too.", "Densities of states are of both spins, and are converged to about 5%, except beside narrow peaks and in dips. Those at the Fermi level are averaged over about 0.1 eV, so beside a steep edge they take in its tail.", "The rest of the states lies in shells that aren't named, such as most elements' outer s, or in no orbital, as between the atoms. Most metals' empty p shells aren't projected on, so their neighbours' counts and shares take in part of that weight.", "These states are calculated without spin–orbit coupling, which would split Hf 5d and Se 4p."], "caution": "The crystal's structure or ground state is in some doubt; see the notes after the results.", "values": {"filled_shells": {"Hf 5d": {"electrons_per_atom": 2.9, "centre_eV": -3.22, "lower_mark_eV": null, "upper_mark_eV": -0.7}, "C 2p": {"electrons_per_atom": 3.4, "centre_eV": -3.85, "lower_mark_eV": -5.5, "upper_mark_eV": -2.6}, "Se 4p": {"electrons_per_atom": 4.6, "centre_eV": -5.04, "lower_mark_eV": -7.1, "upper_mark_eV": -2.5}}, "states_at_the_fermi_level_per_eV_per_atom": 0.28, "mean_states_per_eV_per_atom_in_ranges_from_the_fermi_level": {"−1.5 to 0 eV": 0.41, "−0.3 to 0 eV": 0.22, "0 to 0.3 eV": 0.43, "0 to 1.5 eV": 0.48}, "shares_at_the_fermi_level_percent": {"Hf 5d": 80, "C 2p": 8, "Se 4p": 2, "the rest": 10}, "states_at_the_fermi_level_per_eV_per_atom_of_its_element": {"Hf 5d": 0.39, "C 2p": 0.075, "Se 4p": 0.039}}, "structure": {"cell": {"a": 3.374, "c": 34.455}, "sites": [["Hf", "6c", 0, 0, 0.1278], ["Hf", "6c", 0, 0, 0.2759], ["C", "6c", 0, 0, 0.4235], ["Se", "3a", 0, 0, 0]], "relaxed_in": "r²SCAN", "starting_structure": "a guess, made by putting other elements into a known structure and scaling its cell"}, "ground_state": {"method": "r²SCAN", "program": "our DFT code", "energy_above_hull_meV_per_atom": 51, "magnetic_order": "ferromagnetic", "kind_of_order_is_decided_in_this_method": false}, "notes_on_the_results": {"notes": ["Part of Hf 5d lies far down, among the s bands, which pull its lower mark down to −9.1 eV, so that isn't given as a value.", "Within 1.5 eV of the Fermi level the density of states, per eV and atom and averaged over about 0.1 eV, is highest (0.76) at +1.15 eV. Within 1.5 eV of the Fermi level it is lowest (0.16) at −0.40 eV.", "The remaining notes are on the crystal's structure and ground state.", "The magnetic order is undecided, since the lowest states are too close to rank with confidence. DFT often gives a metal weak moments that the real one lacks, so this one's may not be real."]}, "run_times": {"this_property": ["Our DFT code, r²SCAN single point with density of states (7 atoms, 12×12×12 k-mesh, 22×22×22 k-mesh for the density of states, spin-polarised): 2.0 min on 16 vCPUs (AMD EPYC)."]}}